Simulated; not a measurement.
{"formula": "RbTcF8", "space_group": "P4/nmm", "property": "effective masses", "method": {"name": "r²SCAN without spin–orbit coupling or phonons, as the bare bands' conductivity masses, averaged over each edge's carriers at 300 K", "program": "The DFT code and BoltzTraP2 26.3.1"}, "notes": ["A carrier's mass is the harmonic mean over directions.", "The distance to the next band is the least at one k-point, among the states within 0.1 eV of the edge.", "A density-of-states mass gives the effective density of states at 300 K, and can lie under the conductivity mass where a band isn't parabolic.", "Values are capped at 50 mₑ. A heavier mass is only rough, and the interpolation's noise can make it far too light.", "The remaining notes are on the crystal's structure and ground state.", "The gap of a halide in r²SCAN is typically 25 to 35% too narrow, by our tests."], "caution": "Some of these results are doubtful; see the notes after them.", "values": {"electron_mass_mₑ": 11, "electron_masses_by_direction_mₑ": {"in the ab plane": "over 50", "along c": 3.6}, "electron_density_of_states_mass_mₑ": 18, "effective_density_of_conduction_states_at_300_K_per_cm3": 1.9e+21, "conduction_bottom_at": "Γ", "distance_to_the_next_conduction_band_eV": 0.0, "hole_mass_mₑ": 31, "hole_masses_by_direction_mₑ": {"in the ab plane": 25, "along c": "over 50"}, "hole_density_of_states_mass_mₑ": 23, "effective_density_of_valence_states_at_300_K_per_cm3": 2.8e+21, "valence_top_at": "Z", "distance_to_the_next_valence_band_eV": 0.0}, "structure": {"origin_choice": 2, "cell": {"a": 7.518, "c": 4.995}, "sites": [["Rb", "2a", 0.75, 0.25, 0], ["Tc", "2c", 0.25, 0.25, 0.3874], ["F", "8i", 0.25, 0.0372, 0.5879], ["F", "8j", 0.1003, 0.1003, 0.1782]], "relaxed_in": "r²SCAN", "starting_structure": "a guess, made by putting other elements into another crystal's structure, and relaxing or resizing it with learned potentials"}, "ground_state": {"method": "r²SCAN", "program": "dft", "energy_above_hull_meV_per_atom": 0, "magnetic_order": "none"}, "notes_on_the_results": {"notes": ["Electrons, whose edge lies at Γ: 390 mₑ in the ab plane and 3.63 along c, with a harmonic mean of 10.7. Their density-of-states mass, with all bands and valleys, is 17.8 mₑ. At the edge's own wavevector, the next band lies 0.01 eV higher. Among the states within 0.1 eV of the edge, that vertical distance falls to zero.", "Holes, whose edge lies at Z: 24.8 mₑ in the ab plane and 60 along c, with a harmonic mean of 30.8. Their density-of-states mass, with all bands and valleys, is 23.1 mₑ. At the edge's own wavevector, the next band lies 0.13 eV lower. Among the states within 0.1 eV of the edge, that vertical distance falls to zero.", "The gap of these bands, 1.21 eV, is well under HSE06's with spin–orbit coupling, 2.58, so their edges may be other states than the real ones, or have other shapes."], "on_the_method": {"known_error": "We have no test on bands as narrow as its electrons' and holes', whose masses depend strongly on the functional, and whose real carriers often hop as small polarons."}}, "run_times": {"this_property": ["r²SCAN single point with band energies (20 atoms, 45 k-points, bands at 30 k-points): 23 s on 4 vCPUs (Intel Xeon).", "r²SCAN single point with band energies, 3 runs (20 atoms, 45 k-points): from 19 s (bands at 119 k-points) to 43 s (bands at 320 k-points) on 16 vCPUs (Intel Xeon), summing to 93 s.", "BoltzTraP2, band interpolation and Boltzmann transport (20 atoms, 9 bands, 109 irreducible k-points): 5 s on 4 vCPUs (Intel Xeon).", "Together these used 27 vCPU-minutes."]}}